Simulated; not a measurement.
{"series": "Thermal ALD from Ir(C2H4)2(acac) and NH3", "what_changes": "the film or its face", "about": "These values are gathered from the members' own records, and the series may have further members that aren't given here. A pair of members is compared in the methods that have both. The methods disagree on it if two put it in opposite orders, each by more than any stated margin, and it's otherwise too close to tell if one is within that margin. Signs are counted likewise. A percentage is null where the mean size is within the margin. Agreement between methods doesn't show that they're right.", "quantities": [{"quantity": "the lowest temperature at which the film grows, limited or not, in K", "methods_and_checks": ["Our own mean-field simulations of thermal ALD on one face of the film, every 25 °C from 50 to 650 °C, with rate constants from plane-wave DFT: rev-vdW-DF2's structures and vibrations, and each functional's single points. Doses are 10 Pa of the precursor for 2 s and 100 Pa of each co-reactant for 10 s. optB88-vdW is close kin to rev-vdW-DF2, and RPBE has no dispersion, which can give a molecule a false barrier to landing. The model has only the film's own surface and buries free carbon only where a quantity says so, so it can miss the decomposition that ends a real window. It assumes that by-products never return, so that an uphill cycle can run, that a dose of Si or B limits itself, and that just one layer of a compound film can react in a cycle, and mixes freely. It also assumes that H and a co-reactant's own species don't crowd the precursor's, though in DFT's layers they do. Many windows rest on that, so a note gives rev-vdW-DF2's value with shared crowding where it differs. Each cycle has its own list of steps, whose choice can change a carbon-bearing precursor's growth hundreds of times, and decide whether there is any. A full layer can jam, since a step's products need their whole size in it, which can give a false lack of growth. Growth can be very sensitive to those sizes: making one residue 7% smaller cut one cycle's a hundredfold, and giving fragments that differ only in H their own sizes, in place of one, moved some onsets by over 200 K, in several functionals alike. Growth counts as the film's where it's near its composition, the precursor doesn't go on depositing with its residues, and no one foreign solid stays favoured, with over one atom a nm² of its foreign elements on the face, through all the doses (in unlimited growth, the precursor's) of the last cycle, or of most of the last ones where they swing. One usually is after some dose, so a real film may be impure. Growth doesn't count as self-limited where a longer dose of the precursor, or of a co-reactant with Al or Zn, was found to raise the deposit steeply, to several layers. All four functionals put every checked deposition from a halide, a carbonyl or RuO4 too far uphill, by about half of its enthalpy's mean size, so a lack of growth, or etching, may be false even where they agree. This model missed our pass mark against published processes (70% of each outcome right, and temperatures within 50 K, better than guessing their median and 75% in order). So did an earlier version, whose cases guided its changes. It ran at its own doses, on flat faces, and is fitted to no case, but wasn't built blind to any. Growth counted, self-limited or not, at any temperature that the paper tried, unless one foreign solid stayed favoured. The figures are rev-vdW-DF2's. Its new cases are too few for a pass. Of 6 processes that grew the metal, it grew it in 3, but all of those are just old cases with one more dose. In 6 that grew an oxide or a nitride, it grew no metal, but nothing else either. For 7 precursors, its temperatures of decomposition were a mean 219 K from the published ones (42% of the absolute temperature; +162 K with its sign), or 120 K (23%; +40 K) if their carbon can become graphite, against 85 K for guessing their median. Many of the published ones are only upper bounds, and one is disputed. On the old cases, which are no test of the changes, it grew the metal in 19 of the 24 that did (RPBE in 4, and rev-vdW-DF2 in 2 if every adsorbate crowds every other), and wrongly in 3 of the 11 that didn't. It was off by 78 K (16%; +58 K) in 18 lowest reported temperatures of growth, against 47 K for guessing, and by 267 K (50%; +255 K) in 8 of decomposition, or 126 K (24%; +37 K) with graphite, against 86 K. Temperatures outside 50 to 650 °C count as those ends, and without graphite 9 of the 15 precursors didn't decompose below 650 °C. Most of the processes that grew the metal burn the ligands of Ru, Rh or Ir, and none confirms the model's growth from a chloride, or of a silicide or an aluminide. The model also missed our pass mark on published processes for Co, Cu, Ni, Pt, W and four nitrides, with no silicide or aluminide among them. They were listed beforehand, but the model was then changed after runs on closely related cycles, and a few weren't calculated. In rev-vdW-DF2 it grew the metal in 13 of 15 that did (7 if every adsorbate crowds every other, and 4 in RPBE), though two of those were only a Cu precursor's own decomposition. The count stayed at 13 until more of nitrogen's steps were added, which made it 14, but that came after these results had been seen, so the gain is no test. It grew the metal in just 2 of 12 more that had been set aside as poorer tests. It grew a conducting nitride in 2 of 10 that did, and only from 450 °C. Of 28 that gave an oxide, another nitride or nothing, it wrongly grew the conductor in 11 (4 with that crowding), and nothing in 14. With O₂ or O₃ as the only co-reactant, all 12 processes of Co, Cu, Ni and W really gave oxides, but it gave the metal in 7. It was off by a mean 122 K (23% of the absolute temperature; +89 K with its sign) in 11 lowest reported temperatures of growth, most of all on the nitrides, against 79 K for guessing their median. In 11 temperatures of decomposition, many only bounds and none on Cu or Ni, it was off by 264 K (51%; +264 K), or 135 K (26%; +84 K) with graphite, against 66 K. Those figures count as 650 °C the 2 that didn't grow below that, and the 7 that didn't decompose (1 with graphite)."], "members": [{"member": "Ir(100)", "note": "With shared crowding, none. At 375 °C rev-vdW-DF2 favours solid C after Ir(C2H4)2(acac), by 1.10 eV an atom. The model keeps such atoms on top, for another dose to remove, so a real film may be less pure, or that solid. As the precursor lands, a ligand already lets go of much of its hold on the metal, so its binding includes that, and its first barriers aren't those of the whole molecule. Whether a search finds such a form is partly chance, and can make similar precursors' binding differ by over 2 eV. The precursor's carbon has no sink in the model's main runs, so any that stays shuts the face, and limits the growth by assumption. A lack of deposition by the precursor alone, or a window's upper end, is therefore no sign that it's stable. In the other limit, if its carbon can also become graphite with no barrier, which may be too easy, the precursor alone first goes on depositing at 175 °C in rev-vdW-DF2. Only bare C atoms and chains become graphite, so any other fragments can jam the face, and delay that by over 100 K. At 300 to 325 °C in optB88-vdW the cycles don't settle, but swing, and their mean is given. Such swings need the model's uniform layer, and may not be real.", "rev-vdW-DF2": 623.0, "r²SCAN+rVV10": 648.0, "optB88-vdW": 598.0, "RPBE": 773.0}, {"member": "Ir(111)", "note": "None up to 923 K in RPBE. With shared crowding, 648 K. The cycles already deposit from 548 K in rev-vdW-DF2 (solid C), 573 K in r²SCAN+rVV10 (solid C) and 548 K in optB88-vdW (solid C), and only the favouring of that solid keeps this from counting. How much of it would form wasn't calculated. At 375 °C rev-vdW-DF2 favours solid C after Ir(C2H4)2(acac), by 1.10 eV an atom. The model keeps such atoms on top, for another dose to remove, so a real film may be less pure, or that solid. The precursor's carbon has no sink in the model's main runs, so any that stays shuts the face, and limits the growth by assumption. A lack of deposition by the precursor alone, or a window's upper end, is therefore no sign that it's stable. In the other limit, if its carbon can also become graphite with no barrier, which may be too easy, the precursor alone first goes on depositing at 150 °C in rev-vdW-DF2. Only bare C atoms and chains become graphite, so any other fragments can jam the face, and delay that by over 100 K.", "rev-vdW-DF2": 598.0, "r²SCAN+rVV10": 623.0, "optB88-vdW": 623.0}, {"member": "Ir(211)", "note": "With shared crowding, 748 K. The cycles already deposit from 498 K in rev-vdW-DF2 (solid C), 523 K in r²SCAN+rVV10 (solid C) and 473 K in optB88-vdW (solid C), and only the favouring of that solid keeps this from counting. How much of it would form wasn't calculated. At 350 °C rev-vdW-DF2 favours solid C after Ir(C2H4)2(acac), by 1.07 eV an atom. The model keeps such atoms on top, for another dose to remove, so a real film may be less pure, or that solid. In the model all sites are alike, and each fragment and top has the best place that was found, so on this face every site can act as the step's edge, and the terraces have no paths of their own. The precursor's carbon has no sink in the model's main runs, so any that stays shuts the face, and limits the growth by assumption. A lack of deposition by the precursor alone, or a window's upper end, is therefore no sign that it's stable. In the other limit, if its carbon can also become graphite with no barrier, which may be too easy, the precursor alone first goes on depositing at 200 °C in rev-vdW-DF2. Only bare C atoms and chains become graphite, so any other fragments can jam the face, and delay that by over 100 K.", "rev-vdW-DF2": 548.0, "r²SCAN+rVV10": 573.0, "optB88-vdW": 548.0, "RPBE": 548.0}], "agreement": {"margin": 25.0, "all methods but RPBE": {"on_each_member's_sign": {"agree": 3, "disagree": 0}, "on_each_pair's_order": {"agree": 2, "disagree": 0, "too_close_to_tell": 1}}, "all methods": {"on_each_member's_sign": {"agree": 3, "disagree": 0}, "on_each_pair's_order": {"agree": 2, "disagree": 0, "too_close_to_tell": 1}}, "r²SCAN+rVV10 against rev-vdW-DF2": {"on_each_member's_sign": {"agree": 3, "disagree": 0}, "on_each_pair's_order": {"agree": 2, "disagree": 0, "too_close_to_tell": 1}, "mean_difference": 25.0, "mean_absolute_difference_as_percent_of_the_mean_size": 4.2, "mean_absolute_difference_in_changes_between_members_as_percent_of_their_mean_size": 0.0}, "optB88-vdW against rev-vdW-DF2": {"on_each_member's_sign": {"agree": 3, "disagree": 0}, "on_each_pair's_order": {"agree": 2, "disagree": 0, "too_close_to_tell": 1}, "mean_difference": 0.0, "mean_absolute_difference_as_percent_of_the_mean_size": 2.8, "mean_absolute_difference_in_changes_between_members_as_percent_of_their_mean_size": 66.7}, "RPBE against rev-vdW-DF2": {"on_each_member's_sign": {"agree": 2, "disagree": 0}, "on_each_pair's_order": {"agree": 1, "disagree": 0}, "mean_difference": 75.0, "mean_absolute_difference_as_percent_of_the_mean_size": 12.8, "mean_absolute_difference_in_changes_between_members_as_percent_of_their_mean_size": 200.0}}}, {"quantity": "the lowest temperature at which one dose of the precursor by itself leaves a C atom a nm² in broken ligands, in K", "methods_and_checks": ["Our own mean-field simulations of thermal ALD on one face of the film, every 25 °C from 50 to 650 °C, with rate constants from plane-wave DFT: rev-vdW-DF2's structures and vibrations, and each functional's single points. Doses are 10 Pa of the precursor for 2 s and 100 Pa of each co-reactant for 10 s. optB88-vdW is close kin to rev-vdW-DF2, and RPBE has no dispersion, which can give a molecule a false barrier to landing. The model has only the film's own surface and buries free carbon only where a quantity says so, so it can miss the decomposition that ends a real window. It assumes that by-products never return, so that an uphill cycle can run, that a dose of Si or B limits itself, and that just one layer of a compound film can react in a cycle, and mixes freely. It also assumes that H and a co-reactant's own species don't crowd the precursor's, though in DFT's layers they do. Many windows rest on that, so a note gives rev-vdW-DF2's value with shared crowding where it differs. Each cycle has its own list of steps, whose choice can change a carbon-bearing precursor's growth hundreds of times, and decide whether there is any. A full layer can jam, since a step's products need their whole size in it, which can give a false lack of growth. Growth can be very sensitive to those sizes: making one residue 7% smaller cut one cycle's a hundredfold, and giving fragments that differ only in H their own sizes, in place of one, moved some onsets by over 200 K, in several functionals alike. Growth counts as the film's where it's near its composition, the precursor doesn't go on depositing with its residues, and no one foreign solid stays favoured, with over one atom a nm² of its foreign elements on the face, through all the doses (in unlimited growth, the precursor's) of the last cycle, or of most of the last ones where they swing. One usually is after some dose, so a real film may be impure. Growth doesn't count as self-limited where a longer dose of the precursor, or of a co-reactant with Al or Zn, was found to raise the deposit steeply, to several layers. All four functionals put every checked deposition from a halide, a carbonyl or RuO4 too far uphill, by about half of its enthalpy's mean size, so a lack of growth, or etching, may be false even where they agree. This model missed our pass mark against published processes (70% of each outcome right, and temperatures within 50 K, better than guessing their median and 75% in order). So did an earlier version, whose cases guided its changes. It ran at its own doses, on flat faces, and is fitted to no case, but wasn't built blind to any. Growth counted, self-limited or not, at any temperature that the paper tried, unless one foreign solid stayed favoured. The figures are rev-vdW-DF2's. Its new cases are too few for a pass. Of 6 processes that grew the metal, it grew it in 3, but all of those are just old cases with one more dose. In 6 that grew an oxide or a nitride, it grew no metal, but nothing else either. For 7 precursors, its temperatures of decomposition were a mean 219 K from the published ones (42% of the absolute temperature; +162 K with its sign), or 120 K (23%; +40 K) if their carbon can become graphite, against 85 K for guessing their median. Many of the published ones are only upper bounds, and one is disputed. On the old cases, which are no test of the changes, it grew the metal in 19 of the 24 that did (RPBE in 4, and rev-vdW-DF2 in 2 if every adsorbate crowds every other), and wrongly in 3 of the 11 that didn't. It was off by 78 K (16%; +58 K) in 18 lowest reported temperatures of growth, against 47 K for guessing, and by 267 K (50%; +255 K) in 8 of decomposition, or 126 K (24%; +37 K) with graphite, against 86 K. Temperatures outside 50 to 650 °C count as those ends, and without graphite 9 of the 15 precursors didn't decompose below 650 °C. Most of the processes that grew the metal burn the ligands of Ru, Rh or Ir, and none confirms the model's growth from a chloride, or of a silicide or an aluminide. The model also missed our pass mark on published processes for Co, Cu, Ni, Pt, W and four nitrides, with no silicide or aluminide among them. They were listed beforehand, but the model was then changed after runs on closely related cycles, and a few weren't calculated. In rev-vdW-DF2 it grew the metal in 13 of 15 that did (7 if every adsorbate crowds every other, and 4 in RPBE), though two of those were only a Cu precursor's own decomposition. The count stayed at 13 until more of nitrogen's steps were added, which made it 14, but that came after these results had been seen, so the gain is no test. It grew the metal in just 2 of 12 more that had been set aside as poorer tests. It grew a conducting nitride in 2 of 10 that did, and only from 450 °C. Of 28 that gave an oxide, another nitride or nothing, it wrongly grew the conductor in 11 (4 with that crowding), and nothing in 14. With O₂ or O₃ as the only co-reactant, all 12 processes of Co, Cu, Ni and W really gave oxides, but it gave the metal in 7. It was off by a mean 122 K (23% of the absolute temperature; +89 K with its sign) in 11 lowest reported temperatures of growth, most of all on the nitrides, against 79 K for guessing their median. In 11 temperatures of decomposition, many only bounds and none on Cu or Ni, it was off by 264 K (51%; +264 K), or 135 K (26%; +84 K) with graphite, against 66 K. Those figures count as 650 °C the 2 that didn't grow below that, and the 7 that didn't decompose (1 with graphite)."], "members": [{"member": "Ir(100)", "note": "Perhaps lower in rev-vdW-DF2, r²SCAN+rVV10, optB88-vdW and RPBE. As the precursor lands, a ligand already lets go of much of its hold on the metal, so its binding includes that, and its first barriers aren't those of the whole molecule. Whether a search finds such a form is partly chance, and can make similar precursors' binding differ by over 2 eV. The precursor's carbon has no sink in the model's main runs, so any that stays shuts the face, and limits the growth by assumption. A lack of deposition by the precursor alone, or a window's upper end, is therefore no sign that it's stable. In the other limit, if its carbon can also become graphite with no barrier, which may be too easy, the precursor alone first goes on depositing at 175 °C in rev-vdW-DF2. Only bare C atoms and chains become graphite, so any other fragments can jam the face, and delay that by over 100 K.", "rev-vdW-DF2": 323.0, "r²SCAN+rVV10": 323.0, "optB88-vdW": 323.0, "RPBE": 323.0}, {"member": "Ir(111)", "note": "None up to 923 K in RPBE. Perhaps lower in rev-vdW-DF2, r²SCAN+rVV10 and optB88-vdW. The precursor's carbon has no sink in the model's main runs, so any that stays shuts the face, and limits the growth by assumption. A lack of deposition by the precursor alone, or a window's upper end, is therefore no sign that it's stable. In the other limit, if its carbon can also become graphite with no barrier, which may be too easy, the precursor alone first goes on depositing at 150 °C in rev-vdW-DF2. Only bare C atoms and chains become graphite, so any other fragments can jam the face, and delay that by over 100 K.", "rev-vdW-DF2": 323.0, "r²SCAN+rVV10": 323.0, "optB88-vdW": 323.0}, {"member": "Ir(211)", "note": "Perhaps lower in rev-vdW-DF2, r²SCAN+rVV10, optB88-vdW and RPBE. In the model all sites are alike, and each fragment and top has the best place that was found, so on this face every site can act as the step's edge, and the terraces have no paths of their own. The precursor's carbon has no sink in the model's main runs, so any that stays shuts the face, and limits the growth by assumption. A lack of deposition by the precursor alone, or a window's upper end, is therefore no sign that it's stable. In the other limit, if its carbon can also become graphite with no barrier, which may be too easy, the precursor alone first goes on depositing at 200 °C in rev-vdW-DF2. Only bare C atoms and chains become graphite, so any other fragments can jam the face, and delay that by over 100 K.", "rev-vdW-DF2": 323.0, "r²SCAN+rVV10": 323.0, "optB88-vdW": 323.0, "RPBE": 323.0}], "agreement": {"margin": 25.0, "all methods but RPBE": {"on_each_member's_sign": {"agree": 3, "disagree": 0}, "on_each_pair's_order": {"agree": 0, "disagree": 0, "too_close_to_tell": 3}}, "all methods": {"on_each_member's_sign": {"agree": 3, "disagree": 0}, "on_each_pair's_order": {"agree": 0, "disagree": 0, "too_close_to_tell": 3}}, "r²SCAN+rVV10 against rev-vdW-DF2": {"on_each_member's_sign": {"agree": 3, "disagree": 0}, "on_each_pair's_order": {"agree": 0, "disagree": 0, "too_close_to_tell": 3}, "mean_difference": 0.0, "mean_absolute_difference_as_percent_of_the_mean_size": 0.0, "mean_absolute_difference_in_changes_between_members_as_percent_of_their_mean_size": null}, "optB88-vdW against rev-vdW-DF2": {"on_each_member's_sign": {"agree": 3, "disagree": 0}, "on_each_pair's_order": {"agree": 0, "disagree": 0, "too_close_to_tell": 3}, "mean_difference": 0.0, "mean_absolute_difference_as_percent_of_the_mean_size": 0.0, "mean_absolute_difference_in_changes_between_members_as_percent_of_their_mean_size": null}, "RPBE against rev-vdW-DF2": {"on_each_member's_sign": {"agree": 2, "disagree": 0}, "on_each_pair's_order": {"agree": 0, "disagree": 0, "too_close_to_tell": 1}, "mean_difference": 0.0, "mean_absolute_difference_as_percent_of_the_mean_size": 0.0, "mean_absolute_difference_in_changes_between_members_as_percent_of_their_mean_size": null}}}, {"quantity": "the lowest temperature at which the precursor by itself goes on depositing if its carbon can also become graphite with no barrier, in K", "methods_and_checks": ["Our own mean-field simulations of thermal ALD on one face of the film, every 25 °C from 50 to 650 °C, with rate constants from plane-wave DFT: rev-vdW-DF2's structures and vibrations, and each functional's single points. Doses are 10 Pa of the precursor for 2 s and 100 Pa of each co-reactant for 10 s. optB88-vdW is close kin to rev-vdW-DF2, and RPBE has no dispersion, which can give a molecule a false barrier to landing. The model has only the film's own surface and buries free carbon only where a quantity says so, so it can miss the decomposition that ends a real window. It assumes that by-products never return, so that an uphill cycle can run, that a dose of Si or B limits itself, and that just one layer of a compound film can react in a cycle, and mixes freely. It also assumes that H and a co-reactant's own species don't crowd the precursor's, though in DFT's layers they do. Many windows rest on that, so a note gives rev-vdW-DF2's value with shared crowding where it differs. Each cycle has its own list of steps, whose choice can change a carbon-bearing precursor's growth hundreds of times, and decide whether there is any. A full layer can jam, since a step's products need their whole size in it, which can give a false lack of growth. Growth can be very sensitive to those sizes: making one residue 7% smaller cut one cycle's a hundredfold, and giving fragments that differ only in H their own sizes, in place of one, moved some onsets by over 200 K, in several functionals alike. Growth counts as the film's where it's near its composition, the precursor doesn't go on depositing with its residues, and no one foreign solid stays favoured, with over one atom a nm² of its foreign elements on the face, through all the doses (in unlimited growth, the precursor's) of the last cycle, or of most of the last ones where they swing. One usually is after some dose, so a real film may be impure. Growth doesn't count as self-limited where a longer dose of the precursor, or of a co-reactant with Al or Zn, was found to raise the deposit steeply, to several layers. All four functionals put every checked deposition from a halide, a carbonyl or RuO4 too far uphill, by about half of its enthalpy's mean size, so a lack of growth, or etching, may be false even where they agree. This model missed our pass mark against published processes (70% of each outcome right, and temperatures within 50 K, better than guessing their median and 75% in order). So did an earlier version, whose cases guided its changes. It ran at its own doses, on flat faces, and is fitted to no case, but wasn't built blind to any. Growth counted, self-limited or not, at any temperature that the paper tried, unless one foreign solid stayed favoured. The figures are rev-vdW-DF2's. Its new cases are too few for a pass. Of 6 processes that grew the metal, it grew it in 3, but all of those are just old cases with one more dose. In 6 that grew an oxide or a nitride, it grew no metal, but nothing else either. For 7 precursors, its temperatures of decomposition were a mean 219 K from the published ones (42% of the absolute temperature; +162 K with its sign), or 120 K (23%; +40 K) if their carbon can become graphite, against 85 K for guessing their median. Many of the published ones are only upper bounds, and one is disputed. On the old cases, which are no test of the changes, it grew the metal in 19 of the 24 that did (RPBE in 4, and rev-vdW-DF2 in 2 if every adsorbate crowds every other), and wrongly in 3 of the 11 that didn't. It was off by 78 K (16%; +58 K) in 18 lowest reported temperatures of growth, against 47 K for guessing, and by 267 K (50%; +255 K) in 8 of decomposition, or 126 K (24%; +37 K) with graphite, against 86 K. Temperatures outside 50 to 650 °C count as those ends, and without graphite 9 of the 15 precursors didn't decompose below 650 °C. Most of the processes that grew the metal burn the ligands of Ru, Rh or Ir, and none confirms the model's growth from a chloride, or of a silicide or an aluminide. The model also missed our pass mark on published processes for Co, Cu, Ni, Pt, W and four nitrides, with no silicide or aluminide among them. They were listed beforehand, but the model was then changed after runs on closely related cycles, and a few weren't calculated. In rev-vdW-DF2 it grew the metal in 13 of 15 that did (7 if every adsorbate crowds every other, and 4 in RPBE), though two of those were only a Cu precursor's own decomposition. The count stayed at 13 until more of nitrogen's steps were added, which made it 14, but that came after these results had been seen, so the gain is no test. It grew the metal in just 2 of 12 more that had been set aside as poorer tests. It grew a conducting nitride in 2 of 10 that did, and only from 450 °C. Of 28 that gave an oxide, another nitride or nothing, it wrongly grew the conductor in 11 (4 with that crowding), and nothing in 14. With O₂ or O₃ as the only co-reactant, all 12 processes of Co, Cu, Ni and W really gave oxides, but it gave the metal in 7. It was off by a mean 122 K (23% of the absolute temperature; +89 K with its sign) in 11 lowest reported temperatures of growth, most of all on the nitrides, against 79 K for guessing their median. In 11 temperatures of decomposition, many only bounds and none on Cu or Ni, it was off by 264 K (51%; +264 K), or 135 K (26%; +84 K) with graphite, against 66 K. Those figures count as 650 °C the 2 that didn't grow below that, and the 7 that didn't decompose (1 with graphite)."], "members": [{"member": "Ir(100)", "note": "No temperature can be given in RPBE. With shared crowding, 473 K. As the precursor lands, a ligand already lets go of much of its hold on the metal, so its binding includes that, and its first barriers aren't those of the whole molecule. Whether a search finds such a form is partly chance, and can make similar precursors' binding differ by over 2 eV. The precursor's carbon has no sink in the model's main runs, so any that stays shuts the face, and limits the growth by assumption. A lack of deposition by the precursor alone, or a window's upper end, is therefore no sign that it's stable. In the other limit, if its carbon can also become graphite with no barrier, which may be too easy, the precursor alone first goes on depositing at 175 °C in rev-vdW-DF2. Only bare C atoms and chains become graphite, so any other fragments can jam the face, and delay that by over 100 K.", "rev-vdW-DF2": 448.0, "r²SCAN+rVV10": 448.0, "optB88-vdW": 448.0}, {"member": "Ir(111)", "note": "No temperature can be given in RPBE. With shared crowding, 448 K. The precursor's carbon has no sink in the model's main runs, so any that stays shuts the face, and limits the growth by assumption. A lack of deposition by the precursor alone, or a window's upper end, is therefore no sign that it's stable. In the other limit, if its carbon can also become graphite with no barrier, which may be too easy, the precursor alone first goes on depositing at 150 °C in rev-vdW-DF2. Only bare C atoms and chains become graphite, so any other fragments can jam the face, and delay that by over 100 K.", "rev-vdW-DF2": 423.0, "r²SCAN+rVV10": 473.0, "optB88-vdW": 423.0}, {"member": "Ir(211)", "note": "In the model all sites are alike, and each fragment and top has the best place that was found, so on this face every site can act as the step's edge, and the terraces have no paths of their own. The precursor's carbon has no sink in the model's main runs, so any that stays shuts the face, and limits the growth by assumption. A lack of deposition by the precursor alone, or a window's upper end, is therefore no sign that it's stable. In the other limit, if its carbon can also become graphite with no barrier, which may be too easy, the precursor alone first goes on depositing at 200 °C in rev-vdW-DF2. Only bare C atoms and chains become graphite, so any other fragments can jam the face, and delay that by over 100 K.", "rev-vdW-DF2": 473.0, "r²SCAN+rVV10": 498.0, "optB88-vdW": 498.0, "RPBE": 573.0}], "agreement": {"margin": 25.0, "all methods but RPBE": {"on_each_member's_sign": {"agree": 3, "disagree": 0}, "on_each_pair's_order": {"agree": 0, "disagree": 0, "too_close_to_tell": 3}}, "all methods": {"on_each_member's_sign": {"agree": 3, "disagree": 0}, "on_each_pair's_order": {"agree": 0, "disagree": 0, "too_close_to_tell": 3}}, "r²SCAN+rVV10 against rev-vdW-DF2": {"on_each_member's_sign": {"agree": 3, "disagree": 0}, "on_each_pair's_order": {"agree": 0, "disagree": 0, "too_close_to_tell": 3}, "mean_difference": 25.0, "mean_absolute_difference_as_percent_of_the_mean_size": 5.6, "mean_absolute_difference_in_changes_between_members_as_percent_of_their_mean_size": 100.0}, "optB88-vdW against rev-vdW-DF2": {"on_each_member's_sign": {"agree": 3, "disagree": 0}, "on_each_pair's_order": {"agree": 1, "disagree": 0, "too_close_to_tell": 2}, "mean_difference": 8.33, "mean_absolute_difference_as_percent_of_the_mean_size": 1.9, "mean_absolute_difference_in_changes_between_members_as_percent_of_their_mean_size": 50.0}}}, {"quantity": "the width of the film's window of self-limited growth up to 400 °C, in K (25 for each temperature in it)", "methods_and_checks": ["Our own mean-field simulations of thermal ALD on one face of the film, every 25 °C from 50 to 650 °C, with rate constants from plane-wave DFT: rev-vdW-DF2's structures and vibrations, and each functional's single points. Doses are 10 Pa of the precursor for 2 s and 100 Pa of each co-reactant for 10 s. optB88-vdW is close kin to rev-vdW-DF2, and RPBE has no dispersion, which can give a molecule a false barrier to landing. The model has only the film's own surface and buries free carbon only where a quantity says so, so it can miss the decomposition that ends a real window. It assumes that by-products never return, so that an uphill cycle can run, that a dose of Si or B limits itself, and that just one layer of a compound film can react in a cycle, and mixes freely. It also assumes that H and a co-reactant's own species don't crowd the precursor's, though in DFT's layers they do. Many windows rest on that, so a note gives rev-vdW-DF2's value with shared crowding where it differs. Each cycle has its own list of steps, whose choice can change a carbon-bearing precursor's growth hundreds of times, and decide whether there is any. A full layer can jam, since a step's products need their whole size in it, which can give a false lack of growth. Growth can be very sensitive to those sizes: making one residue 7% smaller cut one cycle's a hundredfold, and giving fragments that differ only in H their own sizes, in place of one, moved some onsets by over 200 K, in several functionals alike. Growth counts as the film's where it's near its composition, the precursor doesn't go on depositing with its residues, and no one foreign solid stays favoured, with over one atom a nm² of its foreign elements on the face, through all the doses (in unlimited growth, the precursor's) of the last cycle, or of most of the last ones where they swing. One usually is after some dose, so a real film may be impure. Growth doesn't count as self-limited where a longer dose of the precursor, or of a co-reactant with Al or Zn, was found to raise the deposit steeply, to several layers. All four functionals put every checked deposition from a halide, a carbonyl or RuO4 too far uphill, by about half of its enthalpy's mean size, so a lack of growth, or etching, may be false even where they agree. This model missed our pass mark against published processes (70% of each outcome right, and temperatures within 50 K, better than guessing their median and 75% in order). So did an earlier version, whose cases guided its changes. It ran at its own doses, on flat faces, and is fitted to no case, but wasn't built blind to any. Growth counted, self-limited or not, at any temperature that the paper tried, unless one foreign solid stayed favoured. The figures are rev-vdW-DF2's. Its new cases are too few for a pass. Of 6 processes that grew the metal, it grew it in 3, but all of those are just old cases with one more dose. In 6 that grew an oxide or a nitride, it grew no metal, but nothing else either. For 7 precursors, its temperatures of decomposition were a mean 219 K from the published ones (42% of the absolute temperature; +162 K with its sign), or 120 K (23%; +40 K) if their carbon can become graphite, against 85 K for guessing their median. Many of the published ones are only upper bounds, and one is disputed. On the old cases, which are no test of the changes, it grew the metal in 19 of the 24 that did (RPBE in 4, and rev-vdW-DF2 in 2 if every adsorbate crowds every other), and wrongly in 3 of the 11 that didn't. It was off by 78 K (16%; +58 K) in 18 lowest reported temperatures of growth, against 47 K for guessing, and by 267 K (50%; +255 K) in 8 of decomposition, or 126 K (24%; +37 K) with graphite, against 86 K. Temperatures outside 50 to 650 °C count as those ends, and without graphite 9 of the 15 precursors didn't decompose below 650 °C. Most of the processes that grew the metal burn the ligands of Ru, Rh or Ir, and none confirms the model's growth from a chloride, or of a silicide or an aluminide. The model also missed our pass mark on published processes for Co, Cu, Ni, Pt, W and four nitrides, with no silicide or aluminide among them. They were listed beforehand, but the model was then changed after runs on closely related cycles, and a few weren't calculated. In rev-vdW-DF2 it grew the metal in 13 of 15 that did (7 if every adsorbate crowds every other, and 4 in RPBE), though two of those were only a Cu precursor's own decomposition. The count stayed at 13 until more of nitrogen's steps were added, which made it 14, but that came after these results had been seen, so the gain is no test. It grew the metal in just 2 of 12 more that had been set aside as poorer tests. It grew a conducting nitride in 2 of 10 that did, and only from 450 °C. Of 28 that gave an oxide, another nitride or nothing, it wrongly grew the conductor in 11 (4 with that crowding), and nothing in 14. With O₂ or O₃ as the only co-reactant, all 12 processes of Co, Cu, Ni and W really gave oxides, but it gave the metal in 7. It was off by a mean 122 K (23% of the absolute temperature; +89 K with its sign) in 11 lowest reported temperatures of growth, most of all on the nitrides, against 79 K for guessing their median. In 11 temperatures of decomposition, many only bounds and none on Cu or Ni, it was off by 264 K (51%; +264 K), or 135 K (26%; +84 K) with graphite, against 66 K. Those figures count as 650 °C the 2 that didn't grow below that, and the 7 that didn't decompose (1 with graphite)."], "members": [{"member": "Ir(100)", "note": "With shared crowding, 0 K. The precursor's own deposition leaves 0 K of rev-vdW-DF2's window if its carbon can also become graphite with no barrier. At 375 °C rev-vdW-DF2 favours solid C after Ir(C2H4)2(acac), by 1.10 eV an atom. The model keeps such atoms on top, for another dose to remove, so a real film may be less pure, or that solid. As the precursor lands, a ligand already lets go of much of its hold on the metal, so its binding includes that, and its first barriers aren't those of the whole molecule. Whether a search finds such a form is partly chance, and can make similar precursors' binding differ by over 2 eV. The precursor's carbon has no sink in the model's main runs, so any that stays shuts the face, and limits the growth by assumption. A lack of deposition by the precursor alone, or a window's upper end, is therefore no sign that it's stable. In the other limit, if its carbon can also become graphite with no barrier, which may be too easy, the precursor alone first goes on depositing at 175 °C in rev-vdW-DF2. Only bare C atoms and chains become graphite, so any other fragments can jam the face, and delay that by over 100 K. At 300 to 325 °C in optB88-vdW the cycles don't settle, but swing, and their mean is given. Such swings need the model's uniform layer, and may not be real.", "rev-vdW-DF2": 75.0, "r²SCAN+rVV10": 50.0, "optB88-vdW": 100.0, "RPBE": 0.0}, {"member": "Ir(111)", "note": "With shared crowding, 25 K. The precursor's own deposition leaves 0 K of rev-vdW-DF2's window if its carbon can also become graphite with no barrier. At 375 °C rev-vdW-DF2 favours solid C after Ir(C2H4)2(acac), by 1.10 eV an atom. The model keeps such atoms on top, for another dose to remove, so a real film may be less pure, or that solid. The precursor's carbon has no sink in the model's main runs, so any that stays shuts the face, and limits the growth by assumption. A lack of deposition by the precursor alone, or a window's upper end, is therefore no sign that it's stable. In the other limit, if its carbon can also become graphite with no barrier, which may be too easy, the precursor alone first goes on depositing at 150 °C in rev-vdW-DF2. Only bare C atoms and chains become graphite, so any other fragments can jam the face, and delay that by over 100 K.", "rev-vdW-DF2": 100.0, "r²SCAN+rVV10": 75.0, "optB88-vdW": 25.0, "RPBE": 0.0}, {"member": "Ir(211)", "note": "With shared crowding, 0 K. The precursor's own deposition leaves 0 K of rev-vdW-DF2's window if its carbon can also become graphite with no barrier. At 350 °C rev-vdW-DF2 favours solid C after Ir(C2H4)2(acac), by 1.07 eV an atom. The model keeps such atoms on top, for another dose to remove, so a real film may be less pure, or that solid. In the model all sites are alike, and each fragment and top has the best place that was found, so on this face every site can act as the step's edge, and the terraces have no paths of their own. The precursor's carbon has no sink in the model's main runs, so any that stays shuts the face, and limits the growth by assumption. A lack of deposition by the precursor alone, or a window's upper end, is therefore no sign that it's stable. In the other limit, if its carbon can also become graphite with no barrier, which may be too easy, the precursor alone first goes on depositing at 200 °C in rev-vdW-DF2. Only bare C atoms and chains become graphite, so any other fragments can jam the face, and delay that by over 100 K.", "rev-vdW-DF2": 150.0, "r²SCAN+rVV10": 125.0, "optB88-vdW": 150.0, "RPBE": 150.0}], "agreement": {"margin": 25.0, "all methods but RPBE": {"on_each_member's_sign": {"agree": 2, "disagree": 0, "too_close_to_tell": 1}, "on_each_pair's_order": {"agree": 2, "disagree": 0, "too_close_to_tell": 1}}, "all methods": {"on_each_member's_sign": {"agree": 1, "disagree": 0, "too_close_to_tell": 2}, "on_each_pair's_order": {"agree": 2, "disagree": 0, "too_close_to_tell": 1}}, "r²SCAN+rVV10 against rev-vdW-DF2": {"on_each_member's_sign": {"agree": 3, "disagree": 0}, "on_each_pair's_order": {"agree": 2, "disagree": 0, "too_close_to_tell": 1}, "mean_difference": -25.0, "mean_absolute_difference_as_percent_of_the_mean_size": 23.1, "mean_absolute_difference_in_changes_between_members_as_percent_of_their_mean_size": 0.0}, "optB88-vdW against rev-vdW-DF2": {"on_each_member's_sign": {"agree": 2, "disagree": 0, "too_close_to_tell": 1}, "on_each_pair's_order": {"agree": 2, "disagree": 0, "too_close_to_tell": 1}, "mean_difference": -16.7, "mean_absolute_difference_as_percent_of_the_mean_size": 30.8, "mean_absolute_difference_in_changes_between_members_as_percent_of_their_mean_size": 133.3}, "RPBE against rev-vdW-DF2": {"on_each_member's_sign": {"agree": 1, "disagree": 0, "too_close_to_tell": 2}, "on_each_pair's_order": {"agree": 2, "disagree": 0, "too_close_to_tell": 1}, "mean_difference": -58.3, "mean_absolute_difference_as_percent_of_the_mean_size": 53.8, "mean_absolute_difference_in_changes_between_members_as_percent_of_their_mean_size": 133.3}}}]}